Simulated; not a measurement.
{"formula": "CaGdAl3O7", "space_group": "P2_1", "property": "effective masses", "method": {"name": "r²SCAN without spin–orbit coupling or phonons, as the bare bands' conductivity masses, averaged over each edge's carriers at 300 K", "program": "The DFT code and BoltzTraP2 26.3.1"}, "notes": ["A carrier's mass is the harmonic mean over directions.", "The distance to the next band is the least at one k-point, among the states within 0.1 eV of the edge.", "A density-of-states mass is that of one band with both spins which would hold as many carriers.", "Spin–orbit coupling on its heavy atoms can change the masses markedly.", "The moments are held in their order, which a real crystal may have lost at 300 K. Another order, even of nearly the same energy, can halve or double a heavy mass.", "Values are capped at 50 mₑ. A heavier mass is only rough, and the interpolation's noise can make it far too light.", "Coordinates of k are in the reciprocal axes of the conventional cell.", "The remaining notes are on the crystal's structure and ground state.", "The gap in r²SCAN is typically 20 to 30% too narrow, by our tests.", "r²SCAN can choose the wrong magnetic order, or give one to a crystal that really has none."], "caution": "Some of these results are doubtful; see the notes after them.", "structure": {"cell": {"a": 5.071, "b": 7.703, "c": 7.719, "beta": 89.57}, "sites": [["Ca", "2a", 0.0223, 0, 0.4199], ["Gd", "2a", 0.0056, 0.6815, 0.0943], ["Al", "2a", 0.4553, 0.4851, 0.8943], ["Al", "2a", 0.4626, 0.1971, 0.607], ["Al", "2a", 0.4981, 0.3401, 0.2416], ["O", "2a", 0.1971, 0.698, 0.3761], ["O", "2a", 0.2036, 0.9814, 0.0981], ["O", "2a", 0.2806, 0.4202, 0.0839], ["O", "2a", 0.3017, 0.007, 0.679], ["O", "2a", 0.3041, 0.6869, 0.8645], ["O", "2a", 0.3102, 0.3511, 0.741], ["O", "2a", 0.3222, 0.2354, 0.4053]], "relaxed_in": "r²SCAN", "starting_structure": "a guess, made by putting other elements into another crystal's structure, and relaxing or resizing it with learned potentials"}, "values": {"electron_mass_mₑ": 28, "electron_masses_by_direction_mₑ": {"along a": 18, "along b": 28, "along c": "over 50"}, "electron_density_of_states_mass_mₑ": 8.6, "effective_density_of_conduction_states_at_300_K_per_cm3": 6.3e+20, "conduction_bottom_at": "Γ", "distance_to_the_next_conduction_band_of_its_spin_eV": 0.0, "distance_to_the_conduction_bottom_of_the_other_spin_eV": 0.02, "hole_mass_mₑ": 8.6, "hole_masses_by_direction_mₑ": {"along a": 3.9, "along b": 20, "normal to the ab plane": 22}, "hole_density_of_states_mass_mₑ": 7.7, "effective_density_of_valence_states_at_300_K_per_cm3": 5.4e+20, "valence_top_at": "near k = (0.5, 0.42, 0.49)", "distance_to_the_next_valence_band_of_its_spin_eV": 0.0, "distance_to_the_valence_top_of_the_other_spin_eV": 0.06}, "ground_state": {"method": "r²SCAN", "program": "dft", "energy_above_hull_meV_per_atom": 17, "magnetic_order": "ferromagnetic", "kind_of_order_is_decided_in_this_method": false}, "notes_on_the_results": {"notes": ["Electrons, whose edge lies at Γ: 17.9 mₑ along a, 28.3 along b and 68 along c, with a harmonic mean of 28.3. Their density-of-states mass, that of one band with both spins which would hold as many carriers as all their valleys do, is 8.56 mₑ. At the edge's own wavevector, the next band of its spin lies 0.90 eV higher. Among the states within 0.1 eV of the edge, that vertical distance falls to zero. The other spin's edge lies about 0.02 eV higher.", "The conduction bottom is probably gadolinium's empty 4f level, as it chiefly was in 161 of the 162 similar crystals with such heavy electrons whose edges we analysed. The electrons' masses then depend strongly on where that level falls, and in one repeat a second code's was nearly three times as heavy.", "The remaining notes are on the crystal's structure and ground state.", "The magnetic order is undecided, since the lowest states are too close to rank with confidence.", "The gap depends on the order: in r²SCAN and on the same k-points, another state, with opposed spins and no net moment, has a gap that is 0.08 eV wider."], "on_the_method": {"known_error": "We have no test on magnets or on bands as narrow as its electrons' and holes', whose masses depend strongly on the functional, and whose real carriers often hop as small polarons."}}, "run_times": {"this_property": ["r²SCAN single point with band energies, 6 runs (24 atoms, 128 k-points, spin-polarised): from 45 s (bands at 1 k-point) to 2.7 min (bands at 320 k-points) on 16 vCPUs, summing to 10 min.", "BoltzTraP2, band interpolation and Boltzmann transport (24 atoms, 29 bands, 443 irreducible k-points): 15 s on 4 vCPUs (AMD EPYC).", "Together these used 2.7 vCPU-hours."]}}